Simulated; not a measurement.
{"title": "Diffusion of W through NiSi₂, as an interstitial", "series": ["Guests in NiSi₂, between the sites", "W in silicides, between the sites"], "method": "Plane-wave PAW DFT in our DFT code, in a neutral periodic cell of the ideal crystal, of fixed size, at 0 K, with no zero-point energy or spin–orbit coupling. The learned potentials PET-MAD-S 1.6 and PET-OMat-S 1.0 proposed starting structures, and give none of the values. r²SCAN relaxed them with quicker settings: a 2×2×2 k-mesh, a smearing of 0.2 eV, coarser grids, larger cores for a host's late metals, and plane waves that fade out around 390 eV. r²SCAN's energies are single points at those structures, on a 5×5×5 mesh (interpolated from a coarser one) with that cutoff at 510 eV and a search for lower electronic and magnetic states, and are extrapolated from a smearing of 0.1 eV to none. PBEsol, RPBE and optB86b-vdW gave single points on the coarse mesh, with spin only where r²SCAN has moments and with those structures stretched to each one's own lattice, and take r²SCAN's correction for the mesh.", "search": "As the barrier was high, each potential led a search of its own. In the one that is kept, the potential found 28 forms and tried 147 paths between them. Over both, r²SCAN made 59 relaxations, screened the saddles that could matter by single points, and made 25 climbing-image elastic bands, from bent starts. No saddle's vibrations were calculated. The search lets the guest push out a host atom that stays near, but adds no other defect to the ideal crystal. This is diffusion through the perfect lattice, while in a real film grain boundaries are often much faster.", "definitions": "The migration barrier is the highest saddle of the lowest path found on which the guest can travel without end, over the defect's lowest form. The highest saddle over the guest's own element is the solution energy plus the barrier. The guest comes from body-centred cubic W. A relaxation volume is by how much the defect would swell a free crystal, and directions are on the conventional cell's three axes.", "known_errors": "Interstitials' barriers in compounds haven't been checked against measurements. In tests, a final mesh 1.6 times as dense moved 9 barriers by 0.01 eV on average (0.4% of their size, and 0.03 eV at most), and 21 vacancies' formation energies by 0.03 eV on average (1.4% of their size, and 0.13 eV at most). Cells of twice the size moved 14 barriers by 0.09 eV on average (3.0% of their size, and 0.39 eV at most), and 12 vacancies' formation energies by 0.07 eV on average (2.3% of their size, and 0.29 eV at most). VASP in our DFT code's place moved 7 barriers by 0.01 eV on average (0.3% of their size, and 0.02 eV at most), and 4 vacancies' formation energies by 0.01 eV on average (0.3% of their size, and 0.02 eV at most). The search can miss a lower path or form. Of 53 routes that a test searched again, twice as hard and with other potentials, 4 ended with a saddle or a resting form over 0.1 eV lower, and 2 with one that much higher, by up to 23% of the barrier. ", "host": {"name": "NiSi₂", "structure": "fluorite", "space_group": "Fm-3m (225)", "r²SCAN lattice constants, Å": [5.386, 5.386, 5.386], "r²SCAN bulk modulus, GPa": 161, "supercell": "192 sites, at least 15.23 Å from their images", "formation energy, eV per atom": {"r²SCAN": -0.35, "PBEsol": -0.45, "RPBE": -0.31, "optB86b-vdW": -0.33}, "r²SCAN mean Bader charges, e": {"Ni": -0.97, "Si": 0.49}, "r²SCAN chemical potentials, in eV from the pure elements'": {"Ni-rich (where Si vacancies cost nothing)": {"Ni": -0.71, "Si": -0.17}, "Si-rich": {"Ni": -1.05, "Si": 0.0}}}, "values": {"migration barrier, eV": {"r²SCAN": 5.53, "PBEsol": 5.45, "RPBE": 4.96, "optB86b-vdW": 5.09}, "solution energy, eV": {"r²SCAN": 1.14, "PBEsol": 0.75, "RPBE": 0.79, "optB86b-vdW": 0.85}, "highest saddle over the guest's own element, eV": {"r²SCAN": 6.67, "PBEsol": 6.19, "RPBE": 5.75, "optB86b-vdW": 5.94}, "directions": "That barrier is for travel in all three dimensions.", "agreement": "r²SCAN, PBEsol, RPBE and optB86b-vdW put the migration barrier from 4.96 to 5.53 eV, a spread of 10% of r²SCAN's value."}, "rates": {"about": "Each is log₁₀ of a rate in s⁻¹, as ν exp(−E/kT) with that functional's energy. ν is 3.5 THz, the frequency in a sine-shaped well of the limiting hop's r²SCAN height, length and mass. That leaves out the entropy and the number of equivalent hops, which can add two or more decades, and an error of 0.1 eV is 0.75 decades at 400 °C.", "one interstitial's passages over the highest saddle": {"100 °C": {"r²SCAN": -62.2, "PBEsol": -61.0, "RPBE": -54.4, "optB86b-vdW": -56.2}, "400 °C": {"r²SCAN": -28.9, "PBEsol": -28.2, "RPBE": -24.6, "optB86b-vdW": -25.6}, "800 °C": {"r²SCAN": -13.4, "PBEsol": -13.0, "RPBE": -10.7, "optB86b-vdW": -11.4}}}, "the lowest form, in r²SCAN": {"form": "The guest lies off the sites, 2.33 Å from the nearest.", "guest's nearest atoms' distances, Å": {"Si": [2.49, 2.49, 2.49, 2.49, 2.49, 2.49, 2.49, 2.49], "Ni": [2.77, 2.77, 2.77, 2.77, 2.77, 2.77]}, "guest's Bader charge, e": 0.13, "guest's Bader volume, Å³": 13.7, "guest's moment, μB": 0.0, "relaxation volume, Å³": 14.8, "atoms around the guest (x y z from it, Å)": "Si -1.44 -1.44 -1.44; Si 1.44 -1.44 -1.44; Si -1.44 -1.44 1.44; Si 1.44 -1.44 1.44; Si -1.44 1.44 -1.44; Si 1.44 1.44 -1.44; Si -1.44 1.44 1.44; Si 1.44 1.44 1.44; Ni 2.77 0.00 0.00; Ni 0.00 0.00 2.77; Ni 0.00 2.77 0.00; Ni -2.77 0.00 0.00; Ni 0.00 0.00 -2.77; Ni 0.00 -2.77 0.00"}, "the highest saddle, in r²SCAN": {"on a hop in which": "the guest moves 2.26 Å", "guest's nearest atoms' distances, Å": {"Si": [2.33, 2.37, 2.38, 2.54, 2.62], "Ni": [2.65, 2.66, 2.8]}, "guest's Bader charge, e": 0.07, "guest's Bader volume, Å³": 17.1, "guest's moment, μB": 0.8, "relaxation volume, Å³": 25.1, "atoms around the guest (x y z from it, Å)": "Si 0.60 2.20 -0.49; Si -1.08 0.19 -2.10; Si 2.08 0.29 1.12; Si 1.80 0.14 -1.79; Si -0.83 -2.33 0.86; Ni 0.61 -1.13 2.32; Ni -2.31 -1.18 -0.58; Ni -2.35 1.48 -0.38; Si -0.86 -2.46 -1.84; Si 1.86 -2.45 0.89; Si -0.94 3.11 0.97; Ni 3.26 -1.10 -0.41; Ni 0.47 -1.13 -3.25"}, "path": {"about": "Energies here are r²SCAN's with the quicker settings, over form A, which is the lowest with the final ones. These hops can be repeated without end, and each round advances the guest by 3.3 Å along [-1 2 1] on average.", "forms": {"A": {"energy, eV": 0.0, "form": "The guest lies off the sites, 2.33 Å from the nearest."}, "B": {"energy, eV": 3.04, "form": "The guest lies off the sites, 2.3 Å from the nearest. Empty or shared site: Ni (2.7 Å from the guest). An atom of Ni (4.0 Å from the guest) lies off the sites, 2.3 Å from an atom of Si."}, "C": {"energy, eV": 3.24, "form": "The guest lies off the sites, 2.18 Å from the nearest. Empty or shared site: Si (2.3 Å from the guest). An atom of Si (2.5 Å from the guest) stands on a site of Ni. An atom of Ni (4.0 Å from the guest) lies off the sites, 2.27 Å from an atom of Si."}, "D": {"energy, eV": 3.13, "form": "The guest is on a site of Si, 0.11 Å from its centre. An atom of Si (2.4 Å from the guest) stands on a site of Ni. An atom of Ni (2.7 Å from the guest) lies off the sites, 2.16 Å from an atom of Si."}}, "hops": [{"from": "A", "to": "B", "in which": "an atom of Ni moves 2.92 Å", "top, eV": 3.56}, {"from": "B", "to": "C", "in which": "an atom of Si moves 2.26 Å", "top, eV": 3.92}, {"from": "C", "to": "D", "in which": "the guest moves 2.26 Å", "top, eV": 5.45}, {"from": "D", "to": "C", "in which": "the guest moves 2.26 Å", "top, eV": 5.45}, {"from": "C", "to": "B", "in which": "an atom of Si moves 2.26 Å", "top, eV": 3.92}, {"from": "B", "to": "A", "in which": "an atom of Ni moves 2.92 Å", "top, eV": 3.56}]}, "run_times": ["r²SCAN relaxation of the perfect supercell, in our DFT code (192 atoms): 103 s on 16 vCPUs (AMD EPYC).", "r²SCAN single points at the full cutoff, on the fine mesh with a search for lower electronic states, and on the coarse mesh, in our DFT code, 3 runs (192 to 193 atoms): 47 to 70 s each on one H100.", "single points in PBEsol, RPBE, optB86b-vdW, in our DFT code, 2 runs (192 to 193 atoms): 13 to 51 s each on one H100.", "relaxations of a reference crystal or molecule in each functional, in our DFT code, 8 runs (1 to 8 atoms): 6 to 19 s each on 8 vCPUs (AMD EPYC).", "a search for forms and paths with the learned potential PET-MAD-S 1.6, which only proposes structures, 2 runs (193 atoms): 3,384 to 7,091 s each on 16 vCPUs (AMD EPYC, Intel Xeon).", "a stretch of the search for the lowest path, which is many r²SCAN relaxations and elastic bands, in our DFT code, 2 runs (193 atoms): 866 to 989 s each on one H100.", "a search for forms and paths with the learned potential PET-OMat-S 1.0, which only proposes structures (193 atoms): 5,254 s on 8 vCPUs (AMD EPYC)."]}